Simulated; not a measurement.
{"material": "P4/mmm NbIr(100) on I-42d ZnSiAs₂(110)", "family": "metals on semiconductors and insulators", "design": {"substrate": "ZnSiAs2", "film": "NbIr", "fit": 1}, "method": "One abrupt interface between two stoichiometric slabs in vacuum, at 0 K, with the film strained to the substrate. Indices are on the axes of each space group's standard setting. Each crystal was relaxed beforehand in r²SCAN+rVV10 in VASP. The learned potential PET-MAD ranked its faces and endings, and with D3 chose the arrangement, and but for magnetic metals and some other magnets set the film's thinning and inner displacements and each slab's far face, which DFT holds as they are. r²SCAN+rVV10 in our DFT code (PAW, 480 eV, dipole correction) relaxed up to 6 Å on each side of the interface, and the same atoms of each slab alone, for up to three pairs of endings. The values are those of the pair with the highest work of separation less the cost of its two cuts, which is the potential's less what the bare slabs gain in DFT. Band edges are those of the unstrained bulk crystals in HSE06, plus any spin–orbit shift from r²SCAN in VASP, lined up by the atoms' potentials in each slab's middle, and followed to the interface along any field there.", "check_against_measurements": {"summary": "The barriers were compared with published measurements on 249 pairs, whatever face was measured and with a pair's two barriers related by its measured gap, and were 0.45 eV off for electrons and 0.53 for holes (root mean square), with the largest misses on wide gaps. Their differences between two substrates under one metal beat predicting none, though for electrons only narrowly without the gaps of over 5 eV, but those between two metals on one substrate didn't: they were 0.44 eV off against 0.38, though 70% of those measured at 0.2 eV or more had the right sign. The works were compared with those of 62 pairs, mostly from liquid drops on ceramics or glass and then raised by 28% (the median by which the solid metals' calculated surface energies exceed their liquids' measured surface tensions), and were 0.76 J/m² too high on average, most of all on nitrides, SiC and diamond, and their differences were worse than predicting none (1.04 against 0.54 J/m²). The dipole is unchecked. Where two metals' barriers were calculated to differ by 0.65 eV or more, the measured difference was typically a third of that, so a ranking of metals is the calculation's, and may not hold in real contacts. The 25 electron barriers that were calculated at 0.6 eV or less, with 1.5 eV or more for holes, were 0.5 eV too low on average. About a fifth of the library was added after this comparison: most of its magnets, ordered alloys and semimetals, every crystal of over 24 atoms, and those with Pr, Nd or a noble gas. Eleven electron barriers with those metals, seven of them Cr's, were then 0.77 eV off, or 0.43 without Cr on BN, which was 2.2 eV too low. Three more were stopped unfinished.", "properties": {"electron barrier": {"bar": "missed, with an error in a change of substrate of 0.63 eV, against a bar of 0.40 and 1.31 for predicting no change", "least_change_taken_as_resolved": "0.65 eV"}, "hole barrier": {"bar": "missed, with an error in a change of substrate of 0.80 eV, against a bar of 0.40 and 1.71 for predicting no change", "least_change_taken_as_resolved": "0.8 eV"}}, "failed": {"a barrier's change between two metals on one substrate": "an error of 0.44 eV, against a bar of 0.40 and 0.38 for predicting no change", "work of separation": "an error in a change of 1.04 J/m², against a bar of 0.45 and 0.54 for predicting no change"}}, "known_limit": "Against measurements of liquid metals on crystals with a gap, this method's works of separation did worse than predicting no change. They are those of ideal, clean faces, and can be many times the measured ones, above all on diamond, SiC and nitrides. Our DFT code often warns that a k-mesh, which is shifted off Γ, lacks the crystal's symmetry. For 107 bulk crystals with that warning, the HSE06 gaps were within 0.1 eV of VASP's. Its effect on the slabs is untested.", "warnings": ["Nothing tests how far the two crystals would react in time, or whether this interface could be grown. Other faces, endings or oxygen contents can give very different values."], "caution": "Some of these results are doubtful; see the notes after them.", "substrate": {"formula": "ZnSiAs2", "space_group": "I-42d", "lattice_lengths_A": [5.592, 5.592, 10.902], "face": "(110)", "cells_in_the_ending": 1, "outer_planes_before_relaxing": "ZnSiAs₂, ZnSiAs₂ at 2.0 Å", "on_the_relaxed_bare_face": "each element's outermost atom lies at a depth of 0.0 Å for As, 0.8 Å for Zn and 0.9 Å for Si", "hse06_gap_eV": 1.69, "r2scan_rvv10_gap_without_spin_orbit_coupling_eV": 1.37, "spin_orbit_coupling_included": true, "bare_ionisation_energy_eV": 5.37, "bare_electron_affinity_eV": 3.67}, "film": {"formula": "NbIr", "space_group": "P4/mmm", "lattice_lengths_A": [2.853, 2.853, 3.857], "face": "(100)", "cells_in_the_ending": 1, "outer_planes_before_relaxing": "Ir, Nb at 1.4 Å, Ir at 2.9 Å", "on_the_relaxed_bare_face": "each element's outermost atom lies at a depth of 0.0 Å for Ir and 1.2 Å for Nb", "note": "The lattice lengths are the unstrained crystal's, and the bare levels the strained film's.", "bare_work_function_eV": 4.65}, "fit": "4 cells of NbIr(100) on 1 of ZnSiAs₂(110), with [02-1] along [1-11], in 43.1 Å² and 88 atoms; the film is strained by +2.5% and −4.5% in the plane and +0.5% along its normal", "values": {"electron_barrier_eV": 1.13, "hole_barrier_eV": 0.56, "work_of_separation_J_per_m2": 3.17, "shortest_distance_across_A": 2.4, "interface_dipole_eV": -0.16}, "standard_errors": {}, "definitions": {"electron_barrier_eV": "The substrate's conduction edge less the Fermi level.", "hole_barrier_eV": "The Fermi level less the substrate's valence edge.", "work_of_separation_J_per_m2": "The energy to part the interface into two relaxed slabs, with the film still strained.", "shortest_distance_across_A": "The shortest distance between an atom of the substrate and one of the film.", "interface_dipole_eV": "How far joining raises the film's levels against the substrate's, from where a common vacuum level puts them."}, "search": ["the learned potential PET-MAD, with D3's dispersion, relaxed 32 placings of 2 pairs of endings, and has a work of separation of 3.44 J/m² for this one", "ZnSiAs₂ ends, before relaxing and in one cell of its face, in ZnSiAs₂, ZnSiAs₂ at 2.0 Å", "NbIr ends, before relaxing and in one cell of its face, in Ir, Nb at 1.4 Å, Ir at 2.9 Å", "NbIr's (100) is (110) on the fcc-like axes that are often used for it"], "other_endings": ["in the same DFT with NbIr ending in Nb, Ir at 1.4 Å, Nb at 2.9 Å, which ranks 0.59 J/m² behind: electron barrier 1.37 eV, hole barrier 0.33 eV, dipole −1.12 eV and work of separation 2.54 J/m², with a bare work function of 3.92 eV for NbIr and Nb–As nearest across (its joined cell's furthest atom, of Si, moved 1.10 Å; less sure, for the start of a reaction or of mixing)"], "bonding": "shortest distance across 2.40 Å (Ir–As, the film's atom first); contacts within 1.17 times their covalent radii and 0.7 Å of both atoms' shortest: Ir–As 9.3 per nm² at 2.40–2.42 Å, Ir–Si 9.3 per nm² at 2.51–2.57 Å, Ir–Zn 4.6 per nm² at 2.67–2.68 Å, Nb–Si 2.3 per nm² at 2.69 Å, Nb–Zn 2.3 per nm² at 2.75 Å", "structure": {"cell_A": [[6.734, 0.0, 0.0], [-2.091, 6.401, 0.0], [0.0, 0.0, 50.4]], "symbols": "As Zn Si As As Zn Si As As Zn Si As As Zn Si As As Zn Si As As Zn Si As As Zn Si As As Zn Si As As Zn Si As As Zn Si As As Zn Si As As Zn Si As Nb Ir Nb Ir Nb Ir Nb Ir Nb Ir Nb Ir Nb Ir Nb Ir Nb Ir Nb Ir Nb Ir Nb Ir Nb Ir Nb Ir Nb Ir Nb Ir Nb Ir Nb Ir Nb Ir Nb Ir", "substrate_atoms": 48, "positions_from_the_learned_potential_A": [[1.37, 3.94, 6.87], [-0.71, 3.01, 7.67], [1.56, 6.02, 7.69], [5.73, 0.6, 7.17], [2.27, 0.79, 9.16], [2.26, 3.27, 9.11], [-2.06, 6.39, 9.2], [4.59, 4.02, 9.3], [5.69, 0.82, 11.16], [3.38, 0.01, 11.22], [5.69, 3.18, 11.22], [1.19, 3.96, 11.23], [4.56, 3.96, 13.13], [6.73, 0.0, 13.18], [2.32, 3.2, 13.18], [2.29, 0.84, 13.23], [1.25, 4.04, 15.11], [5.69, 3.2, 15.16], [3.37, 0.0, 15.16], [5.6, 0.76, 15.21], [2.23, 0.76, 17.09], [2.32, 3.2, 17.14], [6.73, 0.0, 17.14], [4.61, 4.04, 17.18], [5.66, 0.84, 19.06], [3.37, 0.0, 19.11], [5.69, 3.2, 19.11], [1.19, 3.96, 19.16], [4.56, 3.96, 21.04], [6.73, 0.0, 21.09], [2.32, 3.2, 21.09], [2.29, 0.84, 21.14], [1.25, 4.04, 23.02], [5.69, 3.2, 23.07], [3.37, 0.0, 23.07], [5.6, 0.76, 23.12], [2.21, 0.81, 24.93], [2.27, 3.25, 25.12], [-2.07, 6.35, 25.02], [4.58, 4.0, 25.06], [5.73, 0.76, 26.97], [1.3, 6.34, 26.8], [-1.01, 3.15, 26.93], [1.14, 3.98, 27.23], [4.42, 3.17, 28.91], [6.21, 0.41, 29.4], [1.26, 3.94, 29.69], [2.88, 1.12, 28.87], [5.85, 0.65, 43.53], [-0.83, 3.04, 42.3], [5.85, 0.65, 40.76], [-0.82, 3.05, 39.34], [5.86, 0.65, 37.91], [-0.82, 3.05, 36.47], [5.85, 0.65, 35.04], [-0.85, 3.03, 33.59], [5.86, 0.63, 32.07], [-0.81, 3.06, 30.78], [-0.77, 5.45, 43.53], [1.38, 1.44, 42.3], [-0.77, 5.45, 40.76], [1.39, 1.44, 39.34], [-0.76, 5.45, 37.91], [1.39, 1.45, 36.47], [-0.75, 5.43, 34.98], [1.35, 1.39, 33.56], [-0.79, 5.47, 31.93], [1.47, 1.63, 30.73], [3.64, 2.25, 43.53], [3.7, 4.65, 42.3], [3.65, 2.25, 40.76], [3.71, 4.65, 39.34], [3.65, 2.25, 37.91], [3.71, 4.65, 36.47], [3.63, 2.26, 35.04], [3.75, 4.7, 33.55], [3.66, 2.23, 32.14], [3.56, 4.53, 30.71], [1.44, 3.85, 43.53], [1.49, 6.25, 42.3], [1.44, 3.85, 40.76], [1.5, 6.25, 39.34], [1.45, 3.85, 37.91], [1.5, 6.25, 36.47], [1.45, 3.84, 35.1], [1.5, 6.28, 33.6], [1.42, 3.87, 32.35], [1.48, 6.22, 30.77]], "relaxed_positions_A": [[1.37, 3.94, 6.87], [-0.71, 3.01, 7.67], [1.56, 6.02, 7.69], [5.73, 0.6, 7.17], [2.27, 0.79, 9.16], [2.26, 3.27, 9.11], [-2.06, 6.39, 9.2], [4.59, 4.02, 9.3], [5.69, 0.82, 11.16], [3.38, 0.01, 11.22], [5.69, 3.18, 11.22], [1.19, 3.96, 11.23], [4.56, 3.96, 13.13], [6.73, 0.0, 13.18], [2.32, 3.2, 13.18], [2.29, 0.84, 13.23], [1.25, 4.04, 15.11], [5.69, 3.2, 15.16], [3.37, 0.0, 15.16], [5.6, 0.76, 15.21], [2.23, 0.76, 17.09], [2.32, 3.2, 17.14], [6.73, 0.0, 17.14], [4.61, 4.04, 17.18], [5.66, 0.84, 19.06], [3.37, 0.0, 19.11], [5.69, 3.2, 19.11], [1.19, 3.96, 19.16], [4.56, 3.96, 21.04], [6.73, 0.0, 21.09], [2.32, 3.2, 21.09], [2.29, 0.84, 21.14], [1.25, 4.04, 23.02], [5.69, 3.2, 23.07], [3.37, 0.0, 23.07], [5.6, 0.76, 23.12], [2.21, 0.8, 24.94], [2.26, 3.25, 25.14], [-2.07, 6.35, 25.02], [4.58, 4.0, 25.06], [5.74, 0.76, 26.96], [1.3, 6.33, 26.82], [-1.02, 3.15, 26.93], [1.14, 3.98, 27.26], [4.44, 3.16, 28.94], [6.27, 0.38, 29.36], [1.31, 3.9, 29.69], [2.92, 1.14, 28.9], [5.8, 0.68, 43.54], [-0.88, 3.08, 42.3], [5.8, 0.68, 40.76], [-0.87, 3.08, 39.34], [5.81, 0.68, 37.91], [-0.86, 3.08, 36.48], [5.79, 0.7, 35.07], [-0.85, 3.09, 33.64], [5.8, 0.68, 32.06], [-0.79, 3.11, 30.82], [-0.82, 5.48, 43.54], [1.33, 1.48, 42.3], [-0.81, 5.48, 40.76], [1.34, 1.48, 39.34], [-0.81, 5.48, 37.91], [1.34, 1.48, 36.48], [-0.8, 5.47, 35.04], [1.31, 1.42, 33.6], [-0.8, 5.48, 31.99], [1.45, 1.62, 30.75], [3.6, 2.28, 43.54], [3.65, 4.68, 42.3], [3.6, 2.28, 40.76], [3.66, 4.68, 39.34], [3.61, 2.28, 37.91], [3.66, 4.68, 36.48], [3.6, 2.28, 35.06], [3.71, 4.72, 33.59], [3.68, 2.22, 32.18], [3.57, 4.55, 30.72], [1.39, 3.88, 43.54], [1.45, 6.28, 42.3], [1.39, 3.88, 40.76], [1.45, 6.28, 39.34], [1.4, 3.88, 37.91], [1.46, 6.28, 36.48], [1.42, 3.87, 35.15], [1.45, 6.27, 33.64], [1.47, 3.83, 32.37], [1.44, 6.19, 30.81]], "largest_force_eV_per_A": 0.043}, "notes_on_the_results": {"warnings": ["The joined cell has rearranged, moving an atom of Si in ZnSiAs₂ by 1.4 Å, and another search could end elsewhere.", "The crystals have begun to react or mix, and the values include that. These atoms have lost at least half of their shortest bonds to their own crystal, and are bonded to the other: 1 As of ZnSiAs₂ (from Si to Ir), 1 Zn of ZnSiAs₂ (from As to Ir), 1 Si of ZnSiAs₂ (from As to Ir) and 1 As of ZnSiAs₂ (from Zn to Ir)."]}, "run_times": ["structure search with the learned potential PET-MAD and D3 (88 atoms): 210 s on 16 vCPUs (AMD EPYC).", "r²SCAN+rVV10 potentials and edges of a bulk crystal in our DFT code (8 atoms): 8 s on 16 vCPUs (AMD EPYC).", "HSE06 band edges of a bulk crystal in our DFT code (8 atoms): 18 s on 16 vCPUs (Intel Xeon).", "r²SCAN+rVV10 relaxation of a slab in our DFT code, 5 runs (40 to 88 atoms): 75 to 621 s each on 16 vCPUs (AMD EPYC, Intel Xeon).", "r²SCAN+rVV10 single point of a slab in our DFT code, 5 runs (40 to 88 atoms): 35 to 536 s each on 16 vCPUs (AMD EPYC, Intel Xeon)."]}